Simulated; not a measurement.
{"series": "Si in place of Ta at the dislocations of Ta", "what_changes": "the dislocation", "about": "These values are gathered from the members' own records, and the series may have further members that aren't given here. A pair of members is compared in the methods that have both. The methods disagree on it if two put it in opposite orders, each by more than any stated margin, and it's otherwise too close to tell if one is within that margin. Signs are counted likewise. A percentage is null where the mean size is within the margin. Agreement between methods doesn't show that they're right.", "quantities": [{"quantity": "the binding energy at the best place found, in eV (positive for attraction)", "methods_and_checks": ["Plane-wave PAW DFT, on periodic arrays of dislocations 1 to 4 nm apart. PBEsol relaxed the structures, or RPBE those of Fe, Co and Ni, and the other methods are single points. This kind of calculation narrowly missed its check against measurements. r²SCAN gave 9 of 13 bindings within a factor of 1.5 (median error 18%), while H in Al, N in Fe, O in Ta and Ag in Al were 36 to 70% too weak. Differences between like cases had 13 of 16 signs right, but a median error of 53%, where 50% was allowed. That covers only the hosts Al, Fe, Ni, Cu, Ag, Ta and W."], "members": [{"member": "1/2⟨111⟩ 71° mixed dislocation", "PBEsol": 1.14, "r²SCAN": 1.22, "RPBE": 1.16}, {"member": "1/2⟨111⟩ edge dislocation", "PBEsol": 1.02, "r²SCAN": 1.03, "RPBE": 1.0}, {"member": "1/2⟨111⟩ screw dislocation", "PBEsol": 0.5, "r²SCAN": 0.52, "RPBE": 0.51}, {"member": "⟨100⟩ edge dislocation", "PBEsol": 2.23, "r²SCAN": 2.36, "RPBE": 2.2}], "agreement": {"margin": 0.03, "all methods": {"on_each_member's_sign": {"agree": 4, "disagree": 0}, "on_each_pair's_order": {"agree": 6, "disagree": 0}}, "r²SCAN against PBEsol": {"on_each_member's_sign": {"agree": 4, "disagree": 0}, "on_each_pair's_order": {"agree": 6, "disagree": 0}, "mean_difference": 0.06, "mean_absolute_difference_as_percent_of_the_mean_size": 4.9, "mean_absolute_difference_in_changes_between_members_as_percent_of_their_mean_size": 7.9}, "RPBE against PBEsol": {"on_each_member's_sign": {"agree": 4, "disagree": 0}, "on_each_pair's_order": {"agree": 6, "disagree": 0}, "mean_difference": -0.005, "mean_absolute_difference_as_percent_of_the_mean_size": 1.6, "mean_absolute_difference_in_changes_between_members_as_percent_of_their_mean_size": 3.4}}}]}